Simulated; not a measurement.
{"reaction": "Cu(Me-amd) + NH2 → Cu(CH3NC(CH3)NCH2) + NH3", "what": "Abstraction in the gas: NH2 takes H from C.", "abbreviations": {"Me-amd": "N,N'-dimethylacetamidinate, C4H9N2"}, "about": "One reaction of two uncharged molecules in the gas. The first is a precursor for atomic layer or chemical vapour deposition, a fragment of one or the product of its earlier exchanges, and the other a co-reactant, etchant, by-product or radical that it may meet. Such reactions run where doses overlap, and are only analogues of those on a surface. The reaction was listed by rule, so the same pair may react faster in another way, and its molecules may never have been made. Each is taken as a monomer, though some, such as BH3 and many of Al's, dimerise. Formulas show which atoms are joined, and no multiple bonds.", "method": {"program": "PySCF 2.15.1, in Gaussian basis sets with density fitting. Elements beyond Kr have scalar-relativistic core potentials, and lighter ones no relativity.", "search": "The learned potential OrbMol-v2 searched each molecule's shapes, conformers and spins. It sought the path from random guesses with the bonds half made, and by drawing the free molecules together, and followed each saddle down on both sides. Isomers of one complex are taken to interconvert freely.", "structures": "The lowest few forms of each molecule and the lowest path's saddles were relaxed in ωB97X-D3(BJ), in def2-TZVP with def2-SVP on C and H. So were that path's intermediates, and the reactants' complex and the deepest one where the potential binds them by over 34 kJ/mol, in one whole spin. That functional also gave the harmonic vibrations (by finite differences), the dipoles, the Mayer bond orders and the Hirshfeld charges, whose free atoms are spherical, spin-restricted Hartree–Fock ones.", "energies": "Single points on those structures in def2-TZVPD, with no counterpoise correction. ωB97M-V is the main method, and each molecule has the spin that is lowest in it. Open shells are unrestricted, and so is a singlet saddle, pair's complex or molecule with a partly filled d shell, where ωB97X-D3(BJ) finds that lower. Those states were tested for stability only in that functional, from which the others start. The d⁰ molecules of Cr, Ru and Os were tested too, unless a doubt says otherwise, but are taken as open shells only where all four functionals prefer that by 8 kJ/mol or more, since exact exchange favours it. Other singlet molecules are restricted and untested. r²SCAN has no exact exchange, and usually puts barriers too low. Spin–orbit coupling is left out, but for the levels of free O, OH and halogen atoms, which are from separate first-order PBE0 runs in our DFT code.", "CCSD(T)": "On restricted Hartree–Fock orbitals with a frozen core, in def2-TZVPP, plus MP2's change on going to def2-QZVPP. It isn't extrapolated to a complete basis. Transition metals' outer s and p shells, and the d shells of Ga to Br and In to I, are correlated in these valence bases with no counterpoise correction, which overbinds their saddles and complexes (by up to 26 kJ/mol, or 39%, in a few tests in MP2).", "thermal_terms": "Ideal gases at 1 bar, of rigid rotors with unscaled harmonic vibrations, each in one conformer. The entropy of modes under about 100 cm⁻¹ is damped by Grimme's formula. All the methods share these terms.", "rates": "Transition-state theory from the free reactants over each saddle, with Eckart's tunnelling. That is in series with their meeting, as hard spheres 5 Å across, and with the products' parting, by detailed balance with such a meeting (or for a single product, with its falling apart at kT/h). They're forward rates, in the limit of high pressure, with any complex in a steady state. An error of 10 kJ/mol changes one eightfold at 300 °C. The shared entropies' error can be tenfold too, and isn't in the spread."}, "known_errors": ["Against measurements on small molecules, ωB97M-V missed three of our five marks. Its reaction enthalpies are off by 7 kJ/mol on average (8%) in 27 cases with no transition metal, which passed, and by 20 (24%) in 14 with one, which missed. Its 16 rates of abstraction are off threefold on average, which passed. Its 12 other rates are off twentyfold, and their changes between like cases by 106%, which missed. The worst are its only two of transition metals: Ti(NMe2)4 with NH3 is ten million times too slow, for no known reason, and Fe(CO)4 with H2, which changes spin, 20,000 times too fast. Its 20 activation energies are off by 7 kJ/mol (42%), which missed. In that order CCSD(T), which lacks that Ti case, is off by 6%, 16%, elevenfold, eightfold and 21%. Four more cases have no calculated rate. Nearly all the rates are of silanes and germanes, and none is of Mo, W, Ru, Rh or Ir, nor of an exchange between centres, a silylation, an addition to an oxo or a transfer of O.", "In 47 random cases with a rate, most of them small, a separate search from other random starts gave one over ten times higher in 1 (2%), by 300,000 times, and over ten times lower in 2.", "DFT refines only the potential's lowest saddle for a stage, unless that fails. "], "molecules": {"Cu(Me-amd)": {"spin": "singlet", "reacting_bonds": ["C–H 1.10 Å, order 0.97"], "charges_e": ["Cu +0.38", "C -0.08"], "dipole_D": 0.59, "symmetry_number": 1}, "NH2": {"spin": "doublet", "dipole_D": 1.95, "symmetry_number": 2}, "Cu(CH3NC(CH3)NCH2)": {"spin": "doublet", "charges_e": ["Cu +0.34"], "dipole_D": 2.7, "symmetry_number": 1}, "NH3": {"spin": "singlet", "reacting_bonds": ["N–H 1.01 Å, order 1.00"], "charges_e": ["N -0.33"], "dipole_D": 1.7, "symmetry_number": 3}}, "reaction_enthalpy_at_298_K_kJ_mol": {"ωB97M-V": -112.0, "PW6B95-D3(BJ)": -123.3, "PBE0-D3(BJ)": -123.3, "r²SCAN-D4": -140.9, "CCSD(T)": -114.0, "range": "28.9 kJ/mol, 24% of their mean size", "signs": "agree"}, "of_which_zero_point_kJ_mol": 8.3, "reaction_entropy_at_298_K_J_mol_K": -12.0, "ωB97M-V_reaction_free_energy_at_1_bar_kJ_mol": {"100 °C": -107.8, "200 °C": -107.1, "300 °C": -106.3, "400 °C": -105.7}, "paths": [{"whole_spin": "doublet", "tries": 224, "path": "The lowest found. A lower one may exist.", "stages": [{"saddle_between": "the reactants' complex and the products' complex, by descents on the potential, whose saddle is like this one", "imaginary_mode_cm-1": "470i", "enthalpy_over_the_free_reactants_at_298_K_kJ_mol": {"ωB97M-V": -115.8, "PW6B95-D3(BJ)": -130.9, "PBE0-D3(BJ)": -142.3, "r²SCAN-D4": -173.9, "range": "58.1 kJ/mol, 41% of their mean size", "signs": "agree"}, "of_which_zero_point_kJ_mol": 6.0, "entropy_at_298_K_J_mol_K": -171.3, "parting": ["C–H 1.26 Å, order 0.64"], "forming": ["N–H 1.59 Å, order 0.29"], "other_bonds_between_the_two": ["Cu–N 1.87 Å, order 0.68"], "charge_on_the_first_reactants_atoms_e": 0.2, "spin_on_them": 0.79, "structure_Å": "Cu 0.00 0.00 0.00; C 2.74 1.10 -0.19; H 3.40 1.38 -1.03; H 3.38 0.82 0.67; H 2.17 2.00 0.09; N 1.81 0.04 -0.55; C 2.30 -1.10 -1.01; C 3.79 -1.30 -1.16; H 3.99 -2.32 -1.50; H 4.20 -0.58 -1.89; H 4.32 -1.12 -0.21; N 1.57 -2.19 -1.30; C 0.25 -2.15 -1.72; H -0.09 -3.12 -2.09; H -0.57 -1.90 -0.79; H 0.00 -1.32 -2.42; N -1.54 -1.05 0.13; H -2.37 -0.89 -0.43; H -1.84 -1.51 0.99"}], "lowest_complexes_found": [{"what": "the reactants' complex", "enthalpy_over_the_free_reactants_at_298_K_kJ_mol": {"ωB97M-V": -229.5, "PW6B95-D3(BJ)": -235.3, "PBE0-D3(BJ)": -242.7, "r²SCAN-D4": -270.9, "range": "41.4 kJ/mol, 17% of their mean size", "signs": "agree"}, "entropy_at_298_K_J_mol_K": -148.5, "parting": ["C–H 1.10 Å, order 0.97"], "forming": ["N–H 4.44 Å, order 0.00"], "other_bonds_between_the_two": ["Cu–N 1.79 Å, order 1.09"], "charge_on_the_first_reactants_atoms_e": 0.24, "spin_on_them": 0.68}]}], "rates": {"°C": [100, 200, 300, 400], "log10_rate_constant_cm3_per_molecule_and_s": {"ωB97M-V": [-9.2, -9.2, -9.1, -9.1], "PW6B95-D3(BJ)": [-9.2, -9.2, -9.1, -9.1], "PBE0-D3(BJ)": [-9.2, -9.2, -9.1, -9.1], "r²SCAN-D4": [-9.2, -9.2, -9.1, -9.1], "range": [0.0, 0.0, 0.0, 0.0]}, "ωB97M-V_log10_chance_per_collision": [0.0, 0.0, 0.0, 0.0], "ωB97M-V_limited_at_300_°C_by": "the reactants' meeting, so this is only a ceiling, and the need to line up can make the real rate far lower", "ωB97M-V_tunnelling_factor_at_the_highest_saddle": [1.0, 1.0, 1.0, 1.0]}, "doubts": ["Some of these results are doubtful; see the notes after them."], "notes_on_the_results": {"doubts": ["Its highest saddle lies below the free reactants in electronic energy, where transition-state theory overstates the rate. No barrier was sought on the way into the complex before it.", "At 100 °C and 1 bar a complex's free energy in ωB97M-V is 66 kJ/mol under both the free reactants' and the products'. So once collisions have cooled it the pair can be held there, and the products may come far more slowly than this rate, which counts only free reactants."]}, "run_times": ["search over shapes, conformers and spins, with the learned potential OrbMol-v2, 4 runs (3 to 16 atoms): 9 to 63 s each on 4 vCPUs (AMD EPYC).", "ωB97X-D3(BJ) relaxations and vibrations, and single points in four functionals, in PySCF, 2 runs (15 to 16 atoms): 1,085 to 1,655 s each on 8 vCPUs (AMD EPYC).", "ωB97X-D3(BJ) relaxations and vibrations, and single points in four functionals, in PySCF, 2 runs (3 to 4 atoms): 12 to 16 s each on 4 vCPUs (AMD EPYC).", "search for a reaction's path, with the learned potential OrbMol-v2, 2 runs (19 atoms): 369 to 485 s each on 16 vCPUs (Intel Xeon).", "ωB97X-D3(BJ) saddle search and vibrations, and single points in four functionals, in PySCF (19 atoms): 2,161 s on 8 vCPUs (AMD EPYC).", "ωB97X-D3(BJ) relaxation of a complex, its vibrations, and single points in four functionals, in PySCF (19 atoms): 2,684 s on 8 vCPUs (AMD EPYC).", "CCSD(T) in a triple-zeta basis, and MP2 in that and a quadruple-zeta one, in PySCF, 2 runs (15 to 16 atoms): 3,527 to 16,370 s each on 32 vCPUs (AMD EPYC, Intel Xeon).", "CCSD(T) in a triple-zeta basis, and MP2 in that and a quadruple-zeta one, in PySCF, 2 runs (3 to 4 atoms): 8 to 11 s each on 4 vCPUs (AMD EPYC)."]}